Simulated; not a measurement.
{"title": "Diffusion of Br through Ni, as an interstitial", "series": ["Br in elemental metals, between the sites", "Light impurities in Ni, between the sites"], "method": "Plane-wave PAW DFT in VASP 6.6.1, in a neutral periodic cell of the ideal crystal, of fixed size, with no spin–orbit coupling. The crystal is treated as wholly ferromagnetic, even above its Curie point, and RPBE leads since r²SCAN overstates such metals' magnetism. No other magnetic order was tried. The learned potentials PET-OMat-S 1.0 and PET-MAD-S 1.6 proposed structures and shaped the optimiser's steps, and give none of the values. RPBE relaxed them with quicker settings: a coarse 2×2×2 k-mesh, a smearing of 0.2 eV, a cutoff of 400 eV, and softer PAW datasets, some with fewer semicore shells. Those also gave the guest's force constants, by central differences with the host held still. Its final energies are single points at 500 eV, with the recommended or harder datasets, on a 6×6×6 mesh in the coarse mesh's density (Harris's energy), extrapolated from a smearing of 0.1 eV to none. For those each structure was given any symmetry that it had within 0.1 Å, and stretched to those datasets' lattice, which was relaxed at 800 eV. r²SCAN and PBEsol gave single points at those structures on the coarse mesh, stretched to each one's own lattice, and take RPBE's correction for the mesh and its force constants. Each relaxed its own gases and elements.", "search": "Between them the potentials found 10 forms and tried 60 paths. RPBE's runs on those that could matter numbered 12 for single points, 3 for relaxations and 1 for searches for saddles. Each new saddle that converged was followed down to its ends. Twenty random cases were searched again, harder and from another seed but with the same potentials. They gave no path that was over 0.02 eV (1%) lower. The guest may push out a host atom that stays near, but the crystal has no other defect. In a real film, grain boundaries are often much faster than the lattice.", "definitions": "A migration barrier is the highest saddle of the lowest path found on which the guest can travel without end in those directions, over its lowest form. Directions are on the conventional cell's three axes. The diffusivity is a lone interstitial's, from harmonic transition-state theory for each hop found, summed over the crystal's network of them. It counts only the guest's own vibrations, and leaves out the host's, tunnelling, recrossing, expansion, melting and changes of phase. The theory fails where a barrier is under a few kT, and an error of 0.1 eV is 0.75 decades at 400 °C. The activation energy and D₀ are those of the tangent to ln D against 1/kT. The permeability is the interstitials' steady flux times a film's thickness, with 1 bar of each named gas on one side and no guest on the other. It assumes a dilute solution, surfaces in equilibrium with the gases, and that no compound of the guest forms, so under a reactive gas it's only a coefficient, to be scaled down to the guest's real activity. A relaxation volume is the defect's swelling of the crystal at a fixed shape: the rise in the cell's pressure times its volume, over the bulk modulus for an even scaling of the perfect crystal. A free crystal's can differ much where the crystal is anisotropic or its atoms shift under pressure, and a small one even in sign. The strain energy is roughly what the even swelling would release, and hasn't been taken off.", "known_errors": "We found no sound measurement for this sort of guest and host, so these values are unchecked. In tests, a still finer mesh moved barriers by up to 0.04 eV (3%) in eight cases, harder datasets at 600 eV by up to 0.01 eV (1%) in six, and a self-consistent density by as much in five. The fine mesh's own correction can be 0.2 eV (about 10%), so the path that the coarse one chose may not be quite the lowest. The cell's size wasn't tested. Relaxation volumes come from the coarse mesh, and were up to 12% off for five interstitials, and probably about 20% for copper's vacancy, though one doubtful test gave 50%. A hop that seemed to lie well under the highest had only one single point, which can miss its top.", "doubts": ["Some of these results are doubtful; see the notes after them."], "host": {"name": "Ni", "structure": "face-centred cubic", "space_group": "Fm-3m (225)", "RPBE lattice constants, Å": [3.554, 3.554, 3.554], "RPBE bulk modulus, under a uniform stretch with no relaxation, GPa": 175, "supercell": "108 sites, about 10 Å or more from their images", "moment, μB per atom": {"RPBE": 0.66, "r²SCAN": 0.73, "PBEsol": 0.61}}, "traps": "In RPBE, a vacancy binds this guest by 4.84 eV. With vacancies in equilibrium, RPBE has only about 10^-27 of the guests as interstitials at 400 °C. So a measured diffusivity would be that much lower, unless the guest moves faster with vacancies, which wasn't calculated. Such traps lower the effective diffusivity, but not the steady permeation by interstitials.", "values": {"migration barrier in all three dimensions, eV": {"static": {"RPBE": 0.47, "r²SCAN": 0.45, "PBEsol": 0.61}, "with zero-point energies": {"RPBE": 0.47, "r²SCAN": 0.45, "PBEsol": 0.6}}, "agreement": "RPBE, r²SCAN and PBEsol put the lowest static barrier from 0.45 to 0.61 eV, a spread of 34% of RPBE's value. Only RPBE is at its own minimum and saddle, which may explain part of that.", "diffusivity": {"log₁₀ D, with D in m²/s": {"100 °C": {"RPBE": -13.8, "r²SCAN": -13.5, "PBEsol": -15.6}, "400 °C": {"RPBE": -11.0, "r²SCAN": -10.8, "PBEsol": -12.0}, "800 °C": {"RPBE": -9.7, "r²SCAN": -9.5, "PBEsol": -10.3}}, "activation energy at 400 °C, eV": {"RPBE": 0.46, "r²SCAN": 0.45, "PBEsol": 0.6}, "log₁₀ D₀ at 400 °C, with D₀ in m²/s": {"RPBE": -7.5, "r²SCAN": -7.4, "PBEsol": -7.5}}, "log₁₀ of the permeability, in atoms m⁻¹ s⁻¹": {"under Br₂": {"100 °C": {"RPBE": -73.7, "r²SCAN": -82.1, "PBEsol": -73.7}, "400 °C": {"RPBE": -33.1, "r²SCAN": -37.7, "PBEsol": -33.1}, "800 °C": {"RPBE": -14.2, "r²SCAN": -17.1, "PBEsol": -14.2}}, "under HBr and H₂": {"100 °C": {"RPBE": -80.5, "r²SCAN": -89.8, "PBEsol": -81.3}, "400 °C": {"RPBE": -37.1, "r²SCAN": -42.2, "PBEsol": -37.5}, "800 °C": {"RPBE": -16.9, "r²SCAN": -20.1, "PBEsol": -17.1}}}}, "the lowest form, in RPBE": {"form": "The guest lies 1.1 Å from the nearest site, which is one of Ni. Site with no atom of its own within 0.7 Å: Ni (1.1 Å from the guest). An atom of Ni (2.1 Å from the guest) lies off the sites, or shares one.", "guest's nearest atoms' distances, Å": {"Ni": [2.1, 2.2, 2.2, 2.2, 2.2, 2.57]}, "guest's Bader charge, e": -0.36, "guest's Bader volume, Å³": 14.4, "guest's moment, μB": 0.05, "change in the cell's moment, μB": -2.7, "quanta of the guest's vibrations, meV": [26, 26, 32], "relaxation volume, Å³": 28.2, "strain energy of the fixed cell, eV": 0.36, "atoms around the guest (x y z from it, Å)": "Ni 2.10 0.00 0.00; Ni -0.82 0.00 -2.05; Ni -0.82 0.00 2.05; Ni -0.82 -2.05 0.00; Ni -0.82 2.05 0.00; Ni -2.57 0.00 0.00; Ni 1.15 -1.80 -1.80; Ni 1.15 1.80 -1.80; Ni 1.15 -1.80 1.80; Ni 1.15 1.80 1.80"}, "the highest saddle for travel in all three dimensions, in RPBE": {"on a hop in which": "the guest moves 1.17 Å", "form": "The guest lies 1.47 Å from the nearest site, which is one of Ni.", "guest's nearest atoms' distances, Å": {"Ni": [2.09, 2.09, 2.09, 2.17]}, "guest's Bader charge, e": -0.23, "guest's Bader volume, Å³": 14.4, "guest's moment, μB": 0.06, "change in the cell's moment, μB": -2.3, "quanta of the guest's vibrations across the path, meV": [35, 35], "relaxation volume, Å³": 29.7, "strain energy of the fixed cell, eV": 0.4, "atoms around the guest (x y z from it, Å)": "Ni -1.04 -1.04 -1.48; Ni 1.48 -1.04 1.04; Ni -1.04 1.48 1.04; Ni 1.25 1.25 -1.25; Ni -0.74 -0.74 2.56; Ni -2.56 -0.74 0.74; Ni -0.74 -2.56 0.74; Ni -2.56 1.06 -1.06; Ni 1.06 -2.56 -1.06; Ni 1.06 1.06 2.56; Ni 2.86 -0.76 -1.06; Ni -0.76 2.86 -1.06; Ni 1.06 -0.76 -2.86; Ni -0.76 1.06 -2.86; Ni 2.86 1.06 0.76; Ni 1.06 2.86 0.76"}, "path": {"about": "These hops can be repeated without end, with any steps between forms that differ by under 0.35 Å, which are taken to have no barrier and aren't listed. Energies here are RPBE's with the quicker settings, which can be 0.1 eV or more off, over form A, which is the lowest. A form with no energy wasn't fully relaxed in DFT, and its shape may be a learned potential's.", "forms": {"A": {"energy, eV": 0.0, "form": "The guest lies 1.1 Å from the nearest site, which is one of Ni. Site with no atom of its own within 0.7 Å: Ni (1.1 Å from the guest). An atom of Ni (2.1 Å from the guest) lies off the sites, or shares one.", "guest's nearest atoms' distances, Å": {"Ni": [2.1, 2.2, 2.2, 2.2, 2.2, 2.57]}}, "B": {"energy, eV": 0.07, "form": "The guest lies 1.67 Å from the nearest site, which is one of Ni.", "guest's nearest atoms' distances, Å": {"Ni": [2.15, 2.16, 2.18, 2.18, 2.2, 2.21]}}, "C": {"energy, eV": 0.06, "form": "The guest lies 1.52 Å from the nearest site, which is one of Ni.", "guest's nearest atoms' distances, Å": {"Ni": [2.13, 2.14, 2.16, 2.22, 2.24, 2.27, 2.77]}}, "D": {"energy, eV": null, "form": "The guest lies 1.51 Å from the nearest site, which is one of Ni.", "guest's nearest atoms' distances, Å": {"Ni": [2.09, 2.1, 2.1, 2.1]}}}, "hops": [{"from": "A", "to": "B", "top, eV": null, "note": "No saddle was shown to join these forms. The path is a learned potential's or a straight one, which DFT checked only by single points."}, {"from": "C", "to": "D", "in which": "the guest moves 1.17 Å", "top, eV": 0.51}, {"from": "D", "to": "C", "in which": "the guest moves 1.17 Å", "top, eV": 0.51}, {"from": "B", "to": "A", "top, eV": null, "note": "No saddle was shown to join these forms. The path is a learned potential's or a straight one, which DFT checked only by single points."}]}, "notes_on_the_results": {"doubts": ["The fixed cell holds 0.36 eV of strain with the lowest interstitial, and in a larger one its energy would probably be lower by half of that or more.", "The fixed cell holds 0.40 eV of strain with the highest saddle, and in a larger one its energy would probably be lower by half of that or more."]}, "run_times": ["a perfect crystal, relaxed in r²SCAN in VASP, 2 runs (1 atoms): 64 to 125 s each on 32 vCPUs (AMD EPYC).", "a perfect crystal, relaxed in PBEsol in VASP, 2 runs (1 atoms): 43 to 77 s each on 32 vCPUs (AMD EPYC, Intel Xeon).", "a perfect crystal, relaxed in RPBE in VASP, 3 runs (1 atoms): 54 to 93 s each on 32 vCPUs (AMD EPYC).", "a reference gas, relaxed in r²SCAN in VASP, with its vibrations, 3 runs (2 atoms): 171 to 225 s each on 16 vCPUs (AMD EPYC).", "a reference gas, relaxed in PBEsol in VASP, with its vibrations, 3 runs (2 atoms): 78 to 195 s each on 16 vCPUs (AMD EPYC).", "a reference gas, relaxed in RPBE in VASP, with its vibrations, 3 runs (2 atoms): 80 to 177 s each on 16 vCPUs (AMD EPYC).", "single points in RPBE in VASP, with Bader charges by critic2, and RPBE's levels on the fine mesh, 4 runs (108 to 109 atoms): 2,336 to 9,232 s each on 32 vCPUs (AMD EPYC, Intel Xeon).", "a r²SCAN single point in VASP, on the coarse mesh, 4 runs (108 to 109 atoms): 4,050 to 9,102 s each on 16 vCPUs (AMD EPYC, Intel Xeon).", "a PBEsol single point in VASP, on the coarse mesh, 4 runs (108 to 109 atoms): 1,921 to 2,276 s each on 16 vCPUs (AMD EPYC, Intel Xeon).", "a search for forms and paths with the learned potential PET-OMat-S 1.0, which only proposes structures (109 atoms): 588 s on 8 vCPUs (AMD EPYC).", "a search for forms and paths with the learned potential PET-MAD-S 1.6, which only proposes structures (109 atoms): 434 s on 8 vCPUs (AMD EPYC).", "the choice of the next runs, with any further paths from the learned potential PET-OMat-S 1.0, 5 runs: 2 to 5 s each on 4 vCPUs (AMD EPYC).", "a RPBE single point in VASP, to screen a proposed structure, 12 runs (109 atoms): 1,181 to 5,678 s each on 16 vCPUs (AMD EPYC, Intel Xeon).", "a RPBE relaxation in VASP, with the guest's force constants, 3 runs (109 atoms): 2,037 to 3,218 s each on 32 vCPUs (AMD EPYC).", "a RPBE search for a saddle in VASP, with the guest's force constants and a descent to its ends (109 atoms): 9,275 s on 32 vCPUs (AMD EPYC)."]}